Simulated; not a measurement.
{"formula": "HfZr3Au2", "space_group": "P4mm", "property": "orbital make-up of the electronic states", "method": {"name": "r²SCAN, with Löwdin's projections of the states", "program": "our DFT code", "known_error": "In our tests on 61 crystals, our DFT code and VASP agreed within 0.05 eV on a centre and 1 point on a share nine times in ten, but another choice of orbitals often changes a share by 10 to 60% of itself, and typically moves a centre by 0.1 eV, or by 0.3 for an early metal's d and 0.7 for a metal's p."}, "notes": ["Our DFT code projects the states on free atoms' orbitals, made orthogonal by Löwdin's method, and our own script averages over energy, so counts and shares are approximate.", "A shell's centre is the mean energy of the middle 80% of its filled states, over all its element's atoms, and its marks are the means around their 10% and 90% points. Its count includes its share of the bonds, so a formally empty shell has one too.", "Energies are from the Fermi level, and states are counted down to −12 eV, or −17 for Hf 5d and Zr 4d. A shell may have gaps between its marks, so its centre is a mean and needn't be a level. Weight in a distant band can pull a mark far out, and the centre too.", "Densities of states are of both spins, and are converged to about 5%, except beside narrow peaks and in dips. Those at the Fermi level are averaged over about 0.1 eV, so beside a steep edge they take in its tail.", "These states are calculated without spin–orbit coupling, which would split Au 5d and Hf 5d."], "caution": "Some of these results are doubtful; see the notes after them.", "structure": {"cell": {"a": 3.279, "c": 11.694}, "sites": [["Hf", "1a", 0, 0, 0], ["Zr", "1a", 0, 0, 0.3188], ["Zr", "1b", 0.5, 0.5, 0.5006], ["Zr", "1b", 0.5, 0.5, 0.8231], ["Au", "1a", 0, 0, 0.6601], ["Au", "1b", 0.5, 0.5, 0.1507]], "relaxed_in": "r²SCAN", "starting_structure": "a guess, made by putting other elements into another crystal's structure, and relaxing or resizing it with learned potentials"}, "values": {"filled_shells": {"Hf 5d": {"electrons_per_atom": 3.0, "centre_eV": -2.04, "lower_mark_eV": -5.6, "upper_mark_eV": -0.6}, "Zr 4d": {"electrons_per_atom": 3.1, "centre_eV": -1.73, "lower_mark_eV": -5.0, "upper_mark_eV": -0.5}, "Au 5d": {"electrons_per_atom": 9.5, "centre_eV": -5.35, "lower_mark_eV": -6.1, "upper_mark_eV": -3.9}}, "states_at_the_fermi_level_per_eV_per_atom": 0.4, "mean_states_per_eV_per_atom_in_ranges_from_the_fermi_level": {"−1.5 to 0 eV": 0.96, "−0.3 to 0 eV": 0.39, "0 to 0.3 eV": 0.44, "0 to 1.5 eV": 0.96}, "shares_at_the_fermi_level_percent": {"Zr 4d": 44, "Hf 5d": 12, "Au 5d": 4, "the rest": 40}, "states_at_the_fermi_level_per_eV_per_atom_of_its_element": {"Hf 5d": 0.29, "Zr 4d": 0.36, "Au 5d": 0.046}}, "ground_state": {"method": "r²SCAN", "program": "our DFT code", "energy_above_hull_meV_per_atom": 1, "magnetic_order": "none"}, "notes_on_the_results": {"notes": ["Within 1.5 eV of the Fermi level the density of states, per eV and atom and averaged over about 0.1 eV, is highest (1.46) at −1.40 eV. It stays above half of that from −1.63 to −0.43 eV, which reaches beyond those 1.5 eV. Within 1.5 eV of the Fermi level it is lowest (0.37) at −0.25 eV.", "The rest of the states lies in shells that aren't named, such as most elements' outer s, or in no orbital, as between the atoms. At the Fermi level it is so large that the named shells are a poor description. Most metals' empty p shells aren't projected on, so their neighbours' counts and shares take in part of that weight."]}, "run_times": {"this_property": ["Our DFT code, r²SCAN single point with density of states (6 atoms, 363 k-points, 2,400-point k-mesh for the density of states): 99 s on 4 vCPUs (AMD EPYC)."]}}